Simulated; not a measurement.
{"property": "local vibrational modes of a defect", "host": "4H-SiC", "formula": "SiC", "defect": "B on a site of C paired with P on a site of Si", "symbol": "B_C–P_Si", "charge": "0", "space_group_of_the_host": "P6_3mc", "series": ["Local modes of B on a site of C paired with another defect, in 4H-SiC", "Local modes of B_C–P_Si in 4H-SiC, by charge", "Local modes of B_C–P_Si(0) across hosts"], "method": "Every value is calculated by DFT, and not measured, in the plane-wave PAW program VASP 6.6.1, and is in the meta-GGA r²SCAN unless it's under another method's name. The cell has 96 sites, on the lattice of r²SCAN in our DFT code, with one mean-value k-point, a cutoff of 500 eV and the PAW files B_GW, C_GW_new, P_GW and Si. Each run began with a rough one in PBEsol. The form and spin that it starts from were the lowest at this charge in HSE06, in a search of many sites, shapes and spins in our DFT code, on an earlier build, in which this charge is stable for some Fermi levels. That leaves out states whose carrier spreads into the host's bands. Such a search misses a lower form in about 4% of cases. r²SCAN relaxed that start, and moved each light atom (P#2 and B#1) by ±0.02 Å along three axes. The other force constants began as the perfect supercell's in r²SCAN, with guessed springs for new bonds. Those that a local mode needs were then calculated, by further moves along it, until at least 95% of it lay along calculated moves. That analysis is by our own code. To compare methods, the screened hybrid HSE06 and the GGAs PBEsol and RPBE were each set to relax the defect in that cell, and to move one light atom there along its stiffest axis. All keep that one lattice. Each method's own would change its values. There is no dispersion term, spin–orbit coupling, temperature or zero-point expansion of the lattice.", "lab_check": "For modes of heavier atoms, r²SCAN passed a check against 45 measured lines in semiconductors, with none in an oxide. It found no mode for one. Its harmonic values of the rest were 2.0% off on average and 9% at worst, and its changes between defects in one host were 8% off, with the right sign in 269 of the 270 that were over 3%. HSE06 was about 2% off, and PBEsol and RPBE 3 to 4% too low. Over both H and heavier atoms, 45 isotope shifts were 4.6% off. Most of the measured lines were read in abstracts, reviews and tables, and no mode in a gap of the host's bands was among them.", "known_error": "In 95 defects in oxides, nitrides and other crystals with wide gaps, a cell of about twice this size changed local modes by 0.5% on average and 2.6% at most, but for one that relaxed otherwise. A 2×2×2 k-mesh changed those of about 120 defects by 0.2% on average and 3% at most. Harder PAW files at 950 eV changed 115 defects' modes by 0.5% on average and 7% at most. Moving every atom changed three defects' by at most 0.2%. A mode near a band's edge can count as local in one cell and not in another, and one can be missed if it's weakly localised, above all in a gap, or if it lies mostly on a displaced neighbour. Under 1,000 cm⁻¹ HSE06's values, which come from its forces, are now and then rough. ", "definitions": "A local mode here lies outside the perfect crystal's phonon bands (over 1% above their top, or in a gap and 2.5% clear of them), and has at least 30% of its kinetic energy on the light atoms and their neighbours. The defect's other atoms may have modes of their own, which are given apart, and only where they were calculated and lie over 2% above the bands. The point group is that of the atoms within about 3 Å of the defect, to 0.05 Å. Modes that it makes degenerate are given as one, at their mean, since the cell's shape and its k-points can split them, and can lower the point group too. Wavenumbers are harmonic unless they're called anharmonic, and are for each element's commonest isotope. Whether a mode shows in infrared absorption or Raman scattering isn't calculated. A light atom's force constants and own wavenumbers are with every other atom held, along its three principal axes, and aren't lines of a spectrum. Its quartiles are those of the wavenumbers among which its kinetic energy along that axis is shared once all atoms move. Inside the host's bands these are rough, since they rest mostly on the perfect crystal's force constants, and are no sharp lines. A small v is a vacancy.", "structure_in_r²SCAN": {"shape": "One B lies on a 4-fold site of C, with 1 P at 1.85 Å and 3 Si at 1.94 Å. One P lies on a 4-fold site of Si, with 3 C at 1.84 Å and 1 B at 1.85 Å. Those two atoms are 1.85 Å apart.", "point_group": "C3v", "atoms_Å": {"B#1": "0.000 0.000 0.000", "P#2": "0.000 0.001 -1.848", "C#3": "0.000 -1.727 -2.469", "C#4": "1.497 0.866 -2.468", "C#5": "-1.498 0.866 -2.469", "Si#6": "-1.567 -0.906 0.687", "Si#7": "1.568 -0.905 0.687", "Si#8": "0.002 1.811 0.687"}, "largest_force_left_eV/Å": 0.004}, "electrons_in_r²SCAN": {"net_spin_μB": 0, "least_gap_within_one_spin_at_the_k_point_eV": 2.83, "energies_of_other_net_spins_above_it_unrelaxed_eV": {"2 μB": 2.82}}, "top_of_the_host's_phonon_bands_in_r²SCAN": "956 cm⁻¹, from the force constants of a perfect cell of 160 sites. Those lack the long-range field of the longest longitudinal optical waves, which may lie higher, or in a gap. Without that field a gap among the optical bands can also close, and a mode in it then isn't listed.", "local_modes": "In r²SCAN none was found about P#2 and B#1, whose motion is shared among the host's own modes, or only weakly localised.", "light_atoms_in_r²SCAN": [{"atom": "P#2", "neighbours_Å": {"C#3": 1.836, "C#4": 1.836, "C#5": 1.839, "B#1": 1.848}, "principal_axes": [{"axis": "0.00 0.01 1.00", "force_constant_eV/Å²": 31.8, "own_wavenumber_cm⁻¹": 529, "quartiles_cm⁻¹": [330, 420, 580]}, {"axis": "0.42 0.91 -0.01", "force_constant_eV/Å²": 27.9, "own_wavenumber_cm⁻¹": 494, "quartiles_cm⁻¹": [340, 420, 550]}, {"axis": "0.91 -0.42 0.01", "force_constant_eV/Å²": 27.6, "own_wavenumber_cm⁻¹": 493, "quartiles_cm⁻¹": [340, 430, 550]}]}, {"atom": "B#1", "neighbours_Å": {"P#2": 1.848, "Si#6": 1.936, "Si#7": 1.937, "Si#8": 1.937}, "principal_axes": [{"axis": "0.03 -0.01 1.00", "force_constant_eV/Å²": 27.2, "own_wavenumber_cm⁻¹": 820, "quartiles_cm⁻¹": [830, 880, 910]}, {"axis": "0.39 0.92 -0.01", "force_constant_eV/Å²": 25.4, "own_wavenumber_cm⁻¹": 793, "quartiles_cm⁻¹": [790, 830, 880]}, {"axis": "0.92 -0.39 -0.03", "force_constant_eV/Å²": 25.3, "own_wavenumber_cm⁻¹": 790, "quartiles_cm⁻¹": [790, 810, 880]}]}], "own_wavenumber_of_B#1_along_its_stiffest_axis": {"by_method_cm⁻¹": {"r²SCAN": 820, "HSE06": 825, "PBEsol": 811, "RPBE": 814}, "methods'_range_as_%_of_their_mean": 1.7}, "bonds_by_method_Å": {"mean from P#2 to C#3, C#4 and C#5": {"r²SCAN": 1.837, "HSE06": 1.833, "PBEsol": 1.834, "RPBE": 1.838}, "B#1–P#2": {"r²SCAN": 1.848, "HSE06": 1.851, "PBEsol": 1.848, "RPBE": 1.849}}, "host_crystal": {"primitive_cell_Å": ["3.0779 0.0000 0.0000", "-1.5390 2.6655 0.0000", "0.0000 0.0000 10.0772"], "supercell_matrices": {"96 sites": [[4, 2, 0], [-2, 2, 0], [1, 2, 1]]}}, "run_times": ["r²SCAN relaxation, force constants and local modes, in VASP, in the small cell (96 atoms): 946 s on 16 vCPUs (Intel Xeon).", "HSE06 relaxation and displacements, in VASP, in the small cell (96 atoms): 575 s on 32 vCPUs (Intel Xeon).", "PBEsol relaxation and displacements, in VASP, in the small cell (96 atoms): 173 s on 16 vCPUs (AMD EPYC).", "RPBE relaxation and displacements, in VASP, in the small cell (96 atoms): 110 s on 16 vCPUs (AMD EPYC).", "r²SCAN single point at another spin, in VASP, in the small cell (96 atoms): 108 s on 16 vCPUs (AMD EPYC)."]}